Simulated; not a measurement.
{"property": "segregation of a dopant, solute or vacancy to a planar fault", "host": "SiC", "host_structure": "zinc-blende", "fault": "intrinsic stacking fault on (1 1 1)", "guest": "interstitial H, at a charge of +1", "series": ["Interstitials at the intrinsic stacking fault on (1 1 1) in zinc-blende SiC"], "definition": "A segregation energy is that of the cell with the guest at a site, less that with it at the reference, 13.5 Å from the fault's middle. A negative one means that the fault binds the guest. The cell has a uniform background of opposite charge, and no free carriers. The record is for this charge alone, which needn't be the stable one. The fault is polar: in r²SCAN an electron's potential energy steps by +0.244 eV across it, as the height rises towards the cation face. So a positive guest lies 0.244 eV higher anywhere below the fault, until free carriers screen the step. Its energies are shifted to count from the crystal on the other side, with the repeated cell's own field taken out. Every method takes r²SCAN's step, so they agree more than they otherwise would. ", "method": "r²SCAN in VASP 6.6.1, with plane waves and PAW, in a fixed periodic cell of 264 sites, in which the faults lie 28 Å apart and the guest 10.7 Å from its images. The learned potential PET-MAD, which knows no charge, relaxed 37 starts, in the empty spheres and bonds near the fault and far from it. r²SCAN relaxed every atom from 17 starts, among them the potential's lowest forms, shaken and without symmetry. It took the PAW files C, Si and H, and our own optimiser moved the atoms. Any Bader charges are critic2's, on VASP's grid, and any moments are within the PAW spheres. The plane waves had a cutoff of 500 eV, with Gaussian smearing of 0.01 eV, and energies are taken to zero width. The k-mesh was 2×2×1, shifted off Γ. Each final structure was run with and without spin, unless it had closed shells and a gap of over 0.4 eV, and the lower state kept. HSE06 and PBEsol repeated the main sites as single points on r²SCAN's structures, at 500 and 500 eV. The structures were scaled by 1.001 for PBEsol, which brings the pure host to that functional's own volume. HSE06 began from r²SCAN's spin, at the one k-point (¼, ¼, ¼) and with a coarser grid for the orbitals, and its energies add r²SCAN's change from those to its own mesh and grid. There is no spin–orbit coupling, and no vibration or temperature. Neighbours are listed out to 2.30 Å, or to 1.22 times the nearest one's distance if that is more. The clean fault's and the perfect crystal's values are from smaller cells, with their own meshes and cutoffs. VASP's warning BRMIX is harmless where it comes from starting a charged cell with neutral atoms' densities.", "known_errors": "No segregation energy has been checked against a measurement. Wider or longer cells moved ten guests' energies by 0.003 eV (3%) on average, and at most by 0.019. A search with about three times the starts, and harder shakes, changed one of 32 cases drawn at random by over 0.01 eV: an interstitial H, by 0.08. None of those guests had a lone pair. Any checks and tests that are quoted were made in another program, our DFT code, on like cells. On 33 cases in semiconductors, the two programs' segregation energies differed on average by 0.005 eV (2%) in r²SCAN and 0.004 (2%) in HSE06, and at most by 0.04 of 1.5 eV.", "segregation_energy_on_the_lowest_site_found_in_the_fault's_own_layers_eV": {"r2SCAN": 0.031, "HSE06": 0.032, "PBEsol": 0.031}, "agreement": "The methods agree on the sign. They span 0.001, or 3% of their mean size.", "lowest_site_near_the_fault": {"height_ang": 4.05, "segregation_energy_eV": {"r2SCAN": -0.015, "HSE06": -0.018, "PBEsol": 0.002}}, "sites": [{"height_ang": -0.46, "segregation_energy_eV": {"r2SCAN": 0.15}, "r2SCAN": {"neighbours_ang": "1 C at 1.112, 1 Si at 1.834, 1 Si at 1.917, 1 C at 2.123, 1 Si at 2.175, 1 C at 2.206", "bader_charge_e": 0.1, "gap_on_a_mesh_that_misses_the_band_edges_eV": 2.16}}, {"height_ang": -1.89, "segregation_energy_eV": {"r2SCAN": 0.382}, "r2SCAN": {"neighbours_ang": "1 C at 1.112, 1 Si at 1.759, 1 Si at 1.776, 1 C at 2.212, 1 C at 2.227, 1 Si at 2.295", "bader_charge_e": -0.1, "gap_on_a_mesh_that_misses_the_band_edges_eV": 2.03}}, {"height_ang": 2.1, "segregation_energy_eV": {"r2SCAN": 0.031, "HSE06": 0.032, "PBEsol": 0.031}, "r2SCAN": {"neighbours_ang": "1 C at 1.112, 2 Si at 1.858, 2 C at 2.161, 1 Si at 2.208", "bader_charge_e": 0.1, "gap_on_a_mesh_that_misses_the_band_edges_eV": 2.19}}, {"height_ang": -3.43, "segregation_energy_eV": {"r2SCAN": 0.243}, "r2SCAN": {"neighbours_ang": "1 C at 1.113, 1 Si at 1.781, 1 Si at 2.001, 1 C at 2.077, 1 Si at 2.142, 1 C at 2.297", "bader_charge_e": 0.1, "gap_on_a_mesh_that_misses_the_band_edges_eV": 2.0}}, {"height_ang": 4.05, "segregation_energy_eV": {"r2SCAN": -0.015, "HSE06": -0.018, "PBEsol": 0.002}, "r2SCAN": {"neighbours_ang": "1 C at 1.114, 1 Si at 1.725, 1 C at 2.044, 2 Si at 2.107", "bader_charge_e": 0.0, "gap_on_a_mesh_that_misses_the_band_edges_eV": 2.17}}, {"height_ang": -5.96, "segregation_energy_eV": {"r2SCAN": 0.246}, "r2SCAN": {"neighbours_ang": "1 C at 1.113, 1 Si at 1.769, 1 Si at 1.995, 1 C at 2.074, 1 Si at 2.156", "bader_charge_e": 0.1, "gap_on_a_mesh_that_misses_the_band_edges_eV": 1.89}}, {"height_ang": -11.0, "segregation_energy_eV": {"r2SCAN": 0.245}, "r2SCAN": {"neighbours_ang": "1 C at 1.113, 1 Si at 1.755, 1 C at 2.060, 1 Si at 2.076, 1 Si at 2.090", "bader_charge_e": 0.1, "gap_on_a_mesh_that_misses_the_band_edges_eV": 1.82}}, {"height_ang": -13.51, "role": "the reference", "stands_at_eV": 0.244, "r2SCAN": {"neighbours_ang": "1 C at 1.113, 1 Si at 1.760, 1 C at 2.062, 1 Si at 2.070, 1 Si at 2.090", "bader_charge_e": 0.1, "gap_on_a_mesh_that_misses_the_band_edges_eV": 1.84}}], "clean_fault_r2SCAN": {"energy_mJ_per_m2": 17.3, "expansion_along_the_normal_ang": 0.017, "volume_for_each_site_ang3": 10.32}, "perfect_crystal_r2SCAN": {"space_group": "F-43m (216)", "unstrained_cell_to_which_the_indices_refer": {"a_ang": 4.354, "b_ang": 4.354, "c_ang": 4.354, "alpha": 90.0, "beta": 90.0, "gamma": 90.0}, "bulk_modulus_at_fixed_shape_and_sites_GPa": 228, "unstrained_gap_on_its_own_denser_mesh_eV": 1.73}, "structures_r2SCAN": {"about": "The atoms are those nearest the guest, in Å from it, with z along the fault's normal.", "cell_ang": [[9.236, -5.333, 0.0], [0.0, 10.665, 0.0], [0.0, 0.0, 27.668]], "at_a_height_of_2.1_ang": ["H 0.000 0.000 0.000", "C -0.960 -0.558 0.058", "Si -1.047 1.318 0.781", "Si 0.620 -1.570 0.781", "C 0.535 2.089 0.111", "C 2.079 -0.586 0.111", "Si -1.011 -0.587 -1.873", "Si 2.094 1.206 0.746", "Si 0.543 2.095 -1.797", "Si 2.088 -0.581 -1.797", "C -0.998 1.203 -2.422", "C 0.545 -1.470 -2.422", "Si -2.543 -1.471 0.760", "C -0.997 1.207 2.628", "C 0.550 -1.471 2.628", "Si 0.554 0.317 3.253", "C -2.559 2.113 0.099", "C 0.553 -3.277 0.099", "C 2.083 1.200 -2.411"], "at_the_reference": ["H 0.000 0.000 0.000", "C -0.786 -0.435 0.657", "Si -0.892 -0.496 -1.434", "C 0.685 0.413 -1.901", "Si 0.760 -1.407 1.314", "Si -0.853 1.387 1.312", "C 2.239 -0.470 0.625", "C 0.698 2.201 0.624", "Si 2.245 -0.480 -1.273", "Si 0.692 2.210 -1.273", "Si 2.247 1.314 1.259", "Si -2.396 -1.367 1.235", "C -0.847 -2.268 -1.910", "C -2.403 0.427 -1.910", "C 0.706 -3.139 0.623", "C -2.381 2.207 0.623", "Si 0.708 -3.139 -1.269", "Si -2.380 2.209 -1.269"]}, "run_times": ["r²SCAN relaxation of the perfect crystal, in VASP (2 atoms): 102 s on 16 vCPUs (AMD EPYC).", "r²SCAN relaxation of a fault, with single points of it and of the perfect crystal, in VASP, 2 runs (22 to 40 atoms): 481 to 1,114 s each on 32 vCPUs (AMD EPYC).", "a search of a guest's sites and forms on the learned potential PET-MAD (264 atoms): 334 s on 16 vCPUs (AMD EPYC).", "r²SCAN runs of the wide cell without a guest, in VASP, 2 runs (264 atoms): 552 to 3,918 s each on 32 vCPUs (Intel Xeon).", "r²SCAN relaxation and single point of a guest at one site, in VASP, 17 runs (265 atoms): 5,833 to 16,469 s each on 32 vCPUs (AMD EPYC, Intel Xeon).", "HSE06 single points on r²SCAN's structures, in VASP, 3 runs (265 atoms): 1,979 to 2,167 s each on 32 vCPUs (AMD EPYC).", "PBEsol search for the perfect crystal's volume, in VASP (2 atoms): 15 s on 16 vCPUs (AMD EPYC).", "PBEsol single points on r²SCAN's structures, in VASP, 3 runs (265 atoms): 301 to 403 s each on 32 vCPUs (AMD EPYC, Intel Xeon)."]}